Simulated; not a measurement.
{"formula": "Ta4WSe10", "space_group": "Cm", "property": "orbital make-up of the electronic states", "method": {"name": "r²SCAN+rVV10, with Löwdin's projections of the states", "program": "our DFT code", "known_error": "In our tests on 61 crystals, our DFT code and VASP agreed within 0.05 eV on a centre and 1 point on a share nine times in ten, but another choice of orbitals often changes a share by 10 to 60% of itself, and typically moves a centre by 0.1 eV, or by 0.3 for an early metal's d and 0.7 for a metal's p."}, "notes": ["Our DFT code projects the states on free atoms' orbitals, made orthogonal by Löwdin's method, and our own script averages over energy, so counts and shares are approximate.", "A shell's centre is the mean energy of the middle 80% of its filled states, over all its element's atoms, and its marks are the means around their 10% and 90% points. Its count includes its share of the bonds, so a formally empty shell has one too.", "Energies are from the Fermi level, and states are counted down to −17 eV. A shell may have gaps between its marks, so its centre is a mean and needn't be a level. Weight in a distant band can pull a mark far out, and the centre too.", "Densities of states are of both spins, and are converged to about 5%, except beside narrow peaks and in dips. Those at the Fermi level are averaged over about 0.1 eV, so beside a steep edge they take in its tail.", "The rest of the states lies in shells that aren't named, such as most elements' outer s, or in no orbital, as between the atoms. Most metals' empty p shells aren't projected on, so their neighbours' counts and shares take in part of that weight.", "These states are calculated without spin–orbit coupling, which would split Se 4p, Ta 5d and W 5d.", "The remaining notes are on the crystal's structure and ground state.", "The magnetic orders were compared without spin–orbit coupling, which is strong on Ta, and can change which is lowest.", "r²SCAN+rVV10 can give a metal moments that are too large, or that the real one lacks, and can choose the wrong order."], "caution": "The crystal's structure or ground state is in some doubt; see the notes after the results.", "structure": {"cell": {"a": 18.923, "b": 3.423, "c": 10.227, "beta": 97.46}, "sites": [["Ta", "2a", 0, 0, 0], ["Ta", "2a", 0.1912, 0, 0.6185], ["Ta", "2a", 0.3978, 0, 0.2054], ["Ta", "2a", 0.7967, 0, 0.4088], ["W", "2a", 0.5978, 0, 0.8043], ["Se", "2a", 0.0581, 0, 0.623], ["Se", "2a", 0.1974, 0, 0.8665], ["Se", "2a", 0.2617, 0, 0.2209], ["Se", "2a", 0.3994, 0, 0.4601], ["Se", "2a", 0.4632, 0, 0.8158], ["Se", "2a", 0.6007, 0, 0.0556], ["Se", "2a", 0.6618, 0, 0.4254], ["Se", "2a", 0.7964, 0, 0.6604], ["Se", "2a", 0.8632, 0, 0.0173], ["Se", "2a", 1.0004, 0, 0.2559]], "relaxed_in": "r²SCAN+rVV10", "starting_structure": "a guess, made by putting other elements into another crystal's structure, and relaxing or resizing it with learned potentials"}, "values": {"filled_shells": {"Ta 5d": {"electrons_per_atom": 3.9, "centre_eV": null, "lower_mark_eV": null, "upper_mark_eV": -0.5}, "W 5d": {"electrons_per_atom": 5.0, "centre_eV": -2.71, "lower_mark_eV": null, "upper_mark_eV": -0.5}, "Se 4p": {"electrons_per_atom": 4.3, "centre_eV": -3.22, "lower_mark_eV": -5.5, "upper_mark_eV": -1.3}}, "states_at_the_fermi_level_per_eV_per_atom": 0.2, "mean_states_per_eV_per_atom_in_ranges_from_the_fermi_level": {"−1.5 to 0 eV": 0.5, "−0.3 to 0 eV": 0.24, "0 to 0.3 eV": 0.45, "0 to 1.5 eV": 0.18}, "shares_at_the_fermi_level_percent": {"Ta 5d": 65, "Se 4p": 22, "W 5d": 8, "the rest": 6}, "states_at_the_fermi_level_per_eV_per_atom_of_its_element": {"Ta 5d": 0.48, "W 5d": 0.23, "Se 4p": 0.066}}, "ground_state": {"method": "r²SCAN+rVV10", "program": "our DFT code", "energy_above_hull_meV_per_atom": 1, "magnetic_order": "ferromagnetic", "kind_of_order_is_decided_in_this_method": false}, "notes_on_the_results": {"notes": ["Part of Ta 5d lies far down, among the s bands, which pull its lower mark down to −8.8 eV, and can pull its centre too, which comes out at −3.03 eV, so neither is given as a value.", "Part of W 5d lies far down, among the s bands, which pull its lower mark down to −7.4 eV, so that isn't given as a value.", "Within 1.5 eV of the Fermi level the density of states, per eV and atom and averaged over about 0.1 eV, is highest (0.96) at the lower end of that range. Within 1.5 eV of the Fermi level it is lowest (0.000) at the upper end of that range.", "The remaining notes are on the crystal's structure and ground state.", "The magnetic order is undecided, since the lowest states are too close to rank with confidence.", "Spin–orbit coupling takes the ground state's density of states at the Fermi level from 0.20 to 0.24 per eV per atom."]}, "run_times": {"this_property": ["Our DFT code, r²SCAN+rVV10 single point with density of states (15 atoms, 484 k-points, 2,800-point k-mesh for the density of states, spin-polarised): 15 min on 16 vCPUs (AMD EPYC)."]}}